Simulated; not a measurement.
{"material": "I4/mmm Gd₂BiO₂(103) on I4/mcm SrS₂(112)", "family": "metals on semiconductors and insulators", "design": {"substrate": "SrS2", "film": "Gd2BiO2", "fit": 1}, "method": "One abrupt interface between two stoichiometric slabs in vacuum, at 0 K, with the film strained to the substrate. Indices are on the axes of each space group's standard setting. Each crystal was relaxed beforehand in r²SCAN+rVV10 in VASP. The learned potential PET-MAD ranked its faces and endings, and with D3 chose the arrangement, and but for magnetic metals and some other magnets set the film's thinning and inner displacements and each slab's far face, which DFT holds as they are. r²SCAN+rVV10 in our DFT code (PAW, 480 eV, dipole correction) relaxed up to 6 Å on each side of the interface, and the same atoms of each slab alone, for up to three pairs of endings. The values are those of the pair with the highest work of separation less the cost of its two cuts, which is the potential's less what the bare slabs gain in DFT. Band edges are those of the unstrained bulk crystals in HSE06, plus any spin–orbit shift from r²SCAN in VASP, lined up by the atoms' potentials in each slab's middle, and followed to the interface along any field there.", "check_against_measurements": {"summary": "The barriers were compared with published measurements on 249 pairs, whatever face was measured and with a pair's two barriers related by its measured gap, and were 0.45 eV off for electrons and 0.53 for holes (root mean square), with the largest misses on wide gaps. Their differences between two substrates under one metal beat predicting none, though for electrons only narrowly without the gaps of over 5 eV, but those between two metals on one substrate didn't: they were 0.44 eV off against 0.38, though 70% of those measured at 0.2 eV or more had the right sign. The works were compared with those of 62 pairs, mostly from liquid drops on ceramics or glass and then raised by 28% (the median by which the solid metals' calculated surface energies exceed their liquids' measured surface tensions), and were 0.76 J/m² too high on average, most of all on nitrides, SiC and diamond, and their differences were worse than predicting none (1.04 against 0.54 J/m²). The dipole is unchecked. Where two metals' barriers were calculated to differ by 0.65 eV or more, the measured difference was typically a third of that, so a ranking of metals is the calculation's, and may not hold in real contacts. The 25 electron barriers that were calculated at 0.6 eV or less, with 1.5 eV or more for holes, were 0.5 eV too low on average. About a fifth of the library was added after this comparison: most of its magnets, ordered alloys and semimetals, every crystal of over 24 atoms, and those with Pr, Nd or a noble gas. Eleven electron barriers with those metals, seven of them Cr's, were then 0.77 eV off, or 0.43 without Cr on BN, which was 2.2 eV too low. Three more were stopped unfinished.", "properties": {"electron barrier": {"bar": "missed, with an error in a change of substrate of 0.63 eV, against a bar of 0.40 and 1.31 for predicting no change", "least_change_taken_as_resolved": "0.65 eV"}, "hole barrier": {"bar": "missed, with an error in a change of substrate of 0.80 eV, against a bar of 0.40 and 1.71 for predicting no change", "least_change_taken_as_resolved": "0.8 eV"}}, "failed": {"a barrier's change between two metals on one substrate": "an error of 0.44 eV, against a bar of 0.40 and 0.38 for predicting no change", "work of separation": "an error in a change of 1.04 J/m², against a bar of 0.45 and 0.54 for predicting no change"}}, "known_limit": "Against measurements of liquid metals on crystals with a gap, this method's works of separation did worse than predicting no change. They are those of ideal, clean faces, and can be many times the measured ones, above all on diamond, SiC and nitrides. Where our DFT code holds a lanthanide's 4f shell in the core, it uses pslibrary's PAW files with an added f projector. That projector was set by agreement with VASP, so a repeat in VASP isn't wholly independent. Our DFT code often warns that a k-mesh, which is shifted off Γ, lacks the crystal's symmetry. For 107 bulk crystals with that warning, the HSE06 gaps were within 0.1 eV of VASP's. Its effect on the slabs is untested.", "warnings": ["The 4f electrons of Gd are held in the core, as for a trivalent atom, by pslibrary's PAW files with an added f projector that was set by agreement with VASP.", "Nothing tests how far the two crystals would react in time, or whether this interface could be grown. Other faces, endings or oxygen contents can give very different values."], "caution": "Some of these results are doubtful; see the notes after them.", "substrate": {"formula": "SrS2", "space_group": "I4/mcm", "lattice_lengths_A": [6.103, 6.103, 7.635], "face": "(112)", "cells_in_the_ending": 1, "outer_planes_before_relaxing": "S, Sr₂S₂ at 0.7 Å, S at 1.4 Å, S at 2.9 Å", "on_the_relaxed_bare_face": "each element's outermost atom lies at a depth of 0.0 Å for S and 0.8 Å for Sr", "hse06_gap_eV": 2.38, "r2scan_rvv10_gap_without_spin_orbit_coupling_eV": 1.68, "spin_orbit_coupling_included": true, "bare_ionisation_energy_eV": 4.36, "bare_electron_affinity_eV": 1.98}, "film": {"formula": "Gd2BiO2", "space_group": "I4/mmm", "lattice_lengths_A": [3.882, 3.882, 13.511], "face": "(103)", "cells_in_the_ending": 1, "outer_planes_before_relaxing": "O, Gd₂Bi at 0.7 Å, O at 1.5 Å, O at 2.9 Å", "on_the_relaxed_bare_face": "each element's outermost atom lies at a depth of 0.0 Å for O, 0.7 Å for Gd and 0.8 Å for Bi", "note": "The lattice lengths are the unstrained crystal's, and the bare levels the strained film's.", "bare_work_function_eV": 3.68}, "fit": "3 cells of Gd₂BiO₂(103) on 2 of SrS₂(112), with [33-1] along [1-31], in 99.5 Å² and 144 atoms; the film is strained by −1.1% and −3.2% in the plane and +2.2% along its normal", "values": {"electron_barrier_eV": 1.7, "hole_barrier_eV": 0.67, "work_of_separation_J_per_m2": 1.09, "shortest_distance_across_A": 2.47, "interface_dipole_eV": -0.0}, "standard_errors": {}, "definitions": {"electron_barrier_eV": "The substrate's conduction edge less the Fermi level.", "hole_barrier_eV": "The Fermi level less the substrate's valence edge.", "work_of_separation_J_per_m2": "The energy to part the interface into two relaxed slabs, with the film still strained.", "shortest_distance_across_A": "The shortest distance between an atom of the substrate and one of the film.", "interface_dipole_eV": "How far joining raises the film's levels against the substrate's, from where a common vacuum level puts them."}, "search": ["the learned potential PET-MAD, with D3's dispersion, relaxed 32 placings, and has a work of separation of 1.01 J/m² for this one", "SrS₂ ends, before relaxing and in one cell of its face, in S, Sr₂S₂ at 0.7 Å, S at 1.4 Å, S at 2.9 Å", "Gd₂BiO₂ ends, before relaxing and in one cell of its face, in O, Gd₂Bi at 0.7 Å, O at 1.5 Å, O at 2.9 Å", "the potential has no spin, and was given Y in place of Gd"], "other_endings": [], "bonding": "shortest distance across 2.47 Å (O–Sr, the film's atom first); contacts within 1.17 times their covalent radii and 0.7 Å of both atoms' shortest: O–Sr 2.0 per nm² at 2.47–2.77 Å, Gd–S 7.0 per nm² at 2.65–3.05 Å, Bi–Sr 1.0 per nm² at 3.68 Å, Gd–Sr 1.0 per nm² at 4.41 Å", "structure": {"cell_A": [[5.762, 8.631, 0.0], [-5.762, 8.631, 0.0], [0.0, 0.0, 44.8]], "symbols": "S Sr Sr S S S S Sr Sr S S S S Sr Sr S S S S Sr Sr S S S S Sr Sr S S S S Sr Sr S S S S Sr Sr S S S S Sr Sr S S S S Sr Sr S S S S Sr Sr S S S S Sr Sr S S S S Sr Sr S S S S Sr Sr S S S S Sr Sr S S S O Gd Bi Gd O O Gd Bi Gd O O Gd Bi Gd O O Gd Bi Gd O O Gd Bi Gd O O Gd Bi Gd O O Gd Bi Gd O O Gd Bi Gd O O Gd Bi Gd O O Gd Bi Gd O O Gd Bi Gd O O Gd Bi Gd O", "substrate_atoms": 84, "positions_from_the_learned_potential_A": [[-1.12, 15.1, 6.94], [-4.98, 8.6, 7.76], [0.79, 4.35, 7.76], [-2.06, 9.73, 7.66], [-2.06, 11.85, 7.66], [3.04, 6.48, 8.3], [1.26, 2.16, 9.84], [-2.38, 12.94, 10.52], [-2.38, 8.64, 10.52], [0.51, 5.42, 10.54], [0.52, 7.53, 10.54], [-0.31, 10.79, 11.25], [3.81, 6.47, 12.7], [-5.62, 8.63, 13.39], [0.14, 4.32, 13.39], [-2.74, 9.74, 13.39], [-2.74, 11.84, 13.39], [2.23, 6.47, 14.09], [0.58, 2.16, 15.56], [2.67, 4.32, 16.25], [-3.09, 8.63, 16.25], [-0.21, 14.05, 16.25], [-0.21, 16.16, 16.25], [-1.0, 10.79, 16.95], [3.11, 6.47, 18.41], [-0.56, 8.63, 19.11], [-0.56, 12.95, 19.11], [-3.44, 9.74, 19.11], [-3.44, 11.84, 19.11], [1.53, 6.47, 19.81], [-0.11, 10.8, 21.34], [1.93, 4.32, 21.99], [-3.74, 8.63, 21.89], [-0.93, 14.0, 22.05], [4.87, 7.47, 21.87], [-1.68, 10.8, 22.76], [2.35, 6.48, 24.22], [-1.18, 8.77, 24.98], [-1.3, 12.97, 24.92], [-4.26, 9.72, 24.59], [1.4, 3.17, 24.93], [0.66, 6.38, 25.49], [-1.12, 6.47, 6.94], [0.78, 8.6, 7.76], [0.79, 12.98, 7.76], [3.7, 9.73, 7.66], [-2.06, 3.22, 7.66], [-2.72, 6.48, 8.3], [1.26, 10.79, 9.84], [-2.38, 4.31, 10.52], [3.39, 8.64, 10.52], [0.51, 14.05, 10.54], [0.52, 16.16, 10.54], [-0.31, 2.16, 11.25], [-1.95, 6.47, 12.7], [0.14, 8.63, 13.39], [0.14, 12.95, 13.39], [3.02, 9.74, 13.39], [3.02, 11.84, 13.39], [-3.53, 6.47, 14.09], [0.58, 10.79, 15.56], [2.67, 12.95, 16.25], [2.67, 8.63, 16.25], [-0.21, 5.42, 16.25], [-0.21, 7.52, 16.25], [-1.0, 2.16, 16.95], [-2.66, 6.47, 18.41], [5.2, 8.63, 19.11], [-0.56, 4.32, 19.11], [2.32, 9.74, 19.11], [2.32, 11.84, 19.11], [-4.23, 6.47, 19.81], [-0.1, 2.18, 21.24], [1.96, 12.96, 21.97], [1.98, 8.61, 21.87], [-0.95, 5.43, 22.03], [-0.92, 7.55, 22.08], [4.06, 10.8, 22.62], [-3.41, 6.63, 24.4], [4.58, 8.57, 24.53], [-1.34, 4.34, 24.81], [1.78, 9.67, 24.63], [1.61, 11.75, 24.95], [0.79, 15.0, 25.85], [0.69, 9.67, 37.86], [0.69, 11.68, 36.93], [0.69, 5.99, 36.99], [2.61, 8.84, 37.17], [2.61, 10.83, 36.29], [0.69, 11.99, 34.78], [2.61, 5.45, 34.05], [0.7, 8.32, 34.09], [2.61, 11.16, 34.05], [0.69, 4.6, 33.32], [2.62, 5.86, 31.84], [2.6, 7.92, 31.0], [0.66, 10.69, 31.14], [0.72, 4.92, 31.13], [0.74, 6.98, 30.32], [2.57, 8.34, 28.64], [2.41, 10.17, 27.32], [0.62, 12.8, 28.53], [0.69, 7.3, 28.13], [0.35, 9.33, 27.23], [4.54, 9.67, 37.86], [-1.23, 3.05, 36.93], [-1.23, 14.62, 36.99], [-5.07, 8.84, 37.17], [0.69, 2.2, 36.29], [-1.23, 3.36, 34.78], [0.69, 14.08, 34.05], [4.54, 8.32, 34.09], [0.69, 2.53, 34.05], [-1.23, 13.24, 33.32], [0.68, 14.52, 31.87], [-5.07, 7.94, 31.0], [-1.24, 2.02, 31.17], [-1.23, 13.66, 31.16], [4.53, 7.12, 30.3], [-5.04, 8.35, 28.7], [0.83, 1.52, 27.28], [-1.26, 4.07, 28.41], [4.54, 7.48, 28.14], [4.52, 9.31, 26.84], [-3.15, 9.67, 37.86], [-3.15, 11.68, 36.93], [-3.15, 5.99, 36.99], [-1.23, 8.84, 37.17], [-1.23, 10.83, 36.29], [-3.15, 11.99, 34.78], [-1.23, 5.45, 34.05], [-3.15, 8.32, 34.09], [-1.23, 11.16, 34.05], [2.62, 13.24, 33.32], [-1.22, 5.77, 31.83], [-1.22, 7.8, 31.07], [-3.11, 10.56, 31.33], [-3.18, 4.96, 31.15], [-3.2, 7.0, 30.32], [-1.25, 7.98, 28.88], [-1.27, 10.12, 28.37], [-2.57, 13.08, 28.15], [-3.21, 7.25, 28.14], [-2.88, 9.27, 27.2]], "relaxed_positions_A": [[-1.12, 15.1, 6.94], [-4.98, 8.6, 7.76], [0.79, 4.35, 7.76], [-2.06, 9.73, 7.66], [-2.06, 11.85, 7.66], [3.04, 6.48, 8.3], [1.26, 2.16, 9.84], [-2.38, 12.94, 10.52], [-2.38, 8.64, 10.52], [0.51, 5.42, 10.54], [0.52, 7.53, 10.54], [-0.31, 10.79, 11.25], [3.81, 6.47, 12.7], [-5.62, 8.63, 13.39], [0.14, 4.32, 13.39], [-2.74, 9.74, 13.39], [-2.74, 11.84, 13.39], [2.23, 6.47, 14.09], [0.58, 2.16, 15.56], [2.67, 4.32, 16.25], [-3.09, 8.63, 16.25], [-0.21, 14.05, 16.25], [-0.21, 16.16, 16.25], [-1.0, 10.79, 16.95], [3.11, 6.47, 18.41], [-0.56, 8.63, 19.11], [-0.56, 12.95, 19.11], [-3.44, 9.74, 19.11], [-3.44, 11.84, 19.11], [1.53, 6.47, 19.81], [-0.12, 10.81, 21.36], [1.92, 4.28, 21.99], [-3.69, 8.54, 21.97], [-0.96, 13.99, 22.05], [4.85, 7.46, 21.87], [-1.7, 10.77, 22.77], [2.33, 6.46, 24.21], [-1.22, 8.63, 24.92], [-1.41, 12.93, 24.95], [-4.26, 9.72, 24.64], [1.34, 3.18, 24.96], [0.72, 6.31, 25.57], [-1.12, 6.47, 6.94], [0.78, 8.6, 7.76], [0.79, 12.98, 7.76], [3.7, 9.73, 7.66], [-2.06, 3.22, 7.66], [-2.72, 6.48, 8.3], [1.26, 10.79, 9.84], [-2.38, 4.31, 10.52], [3.39, 8.64, 10.52], [0.51, 14.05, 10.54], [0.52, 16.16, 10.54], [-0.31, 2.16, 11.25], [-1.95, 6.47, 12.7], [0.14, 8.63, 13.39], [0.14, 12.95, 13.39], [3.02, 9.74, 13.39], [3.02, 11.84, 13.39], [-3.53, 6.47, 14.09], [0.58, 10.79, 15.56], [2.67, 12.95, 16.25], [2.67, 8.63, 16.25], [-0.21, 5.42, 16.25], [-0.21, 7.52, 16.25], [-1.0, 2.16, 16.95], [-2.66, 6.47, 18.41], [5.2, 8.63, 19.11], [-0.56, 4.32, 19.11], [2.32, 9.74, 19.11], [2.32, 11.84, 19.11], [-4.23, 6.47, 19.81], [-0.11, 2.14, 21.27], [1.97, 13.05, 22.06], [2.01, 8.62, 21.87], [-0.87, 5.43, 21.92], [-0.79, 7.53, 21.93], [4.07, 10.77, 22.67], [-3.26, 6.62, 24.24], [4.65, 8.43, 24.63], [-1.42, 4.44, 24.76], [1.74, 9.65, 24.61], [1.54, 11.73, 24.93], [0.1, 14.81, 26.5], [0.52, 9.77, 38.11], [0.52, 11.78, 37.18], [0.52, 6.09, 37.24], [2.44, 8.94, 37.42], [2.44, 10.93, 36.54], [0.52, 12.09, 35.03], [2.44, 5.55, 34.3], [0.53, 8.42, 34.34], [2.44, 11.26, 34.29], [0.52, 4.7, 33.57], [2.45, 5.95, 32.06], [2.42, 7.99, 31.09], [0.51, 10.79, 31.29], [0.54, 4.98, 31.34], [0.53, 7.03, 30.47], [2.37, 8.35, 28.73], [2.26, 10.14, 27.28], [0.78, 12.77, 28.65], [0.48, 7.28, 28.23], [0.17, 9.3, 27.22], [4.37, 9.77, 38.11], [-1.4, 3.15, 37.18], [-1.4, 14.72, 37.24], [-5.24, 8.94, 37.42], [0.52, 2.3, 36.54], [-1.4, 3.46, 35.03], [0.52, 14.18, 34.3], [4.37, 8.42, 34.34], [0.52, 2.63, 34.29], [-1.4, 13.33, 33.57], [0.51, 14.6, 32.07], [-5.23, 8.03, 31.16], [-1.44, 2.0, 31.56], [-1.4, 13.68, 31.35], [4.37, 7.12, 30.44], [-5.2, 8.49, 28.88], [0.73, 1.61, 27.35], [-1.71, 4.22, 28.43], [4.41, 7.54, 28.25], [4.4, 9.37, 26.9], [-3.32, 9.77, 38.11], [-3.32, 11.78, 37.18], [-3.32, 6.09, 37.24], [-1.4, 8.94, 37.42], [-1.4, 10.93, 36.54], [-3.32, 12.09, 35.03], [-1.4, 5.55, 34.3], [-3.32, 8.42, 34.34], [-1.4, 11.26, 34.29], [2.45, 13.33, 33.57], [-1.39, 5.88, 32.05], [-1.41, 7.92, 31.24], [-3.25, 10.77, 31.37], [-3.34, 5.02, 31.36], [-3.36, 7.08, 30.46], [-1.42, 8.09, 29.03], [-1.4, 10.19, 28.41], [-3.35, 12.83, 28.65], [-3.41, 7.31, 28.22], [-3.03, 9.3, 27.29]], "largest_force_eV_per_A": 0.05}, "notes_on_the_results": {"warnings": ["The joined cell has rearranged, moving an atom of S in SrS₂ by 1.3 Å, and another search could end elsewhere.", "The crystals have begun to react or mix, and the values include that. These atoms have lost at least half of their shortest bonds to their own crystal, and are bonded to the other: 1 S of SrS₂ (from S to Gd)."]}, "run_times": ["structure search with the learned potential PET-MAD and D3 (144 atoms): 248 s on 16 vCPUs (AMD EPYC).", "r²SCAN+rVV10 potentials and edges of a bulk crystal in our DFT code (6 atoms): 5 s on 16 vCPUs (AMD EPYC).", "HSE06 band edges of a bulk crystal in our DFT code (6 atoms): 10 s on 16 vCPUs (AMD EPYC).", "r²SCAN+rVV10 relaxation of a slab in our DFT code, 3 runs (60 to 144 atoms): 403 to 3,867 s each on 16 vCPUs (AMD EPYC, Intel Xeon).", "r²SCAN+rVV10 single point of a slab in our DFT code, 2 runs (60 to 144 atoms): 230 to 4,087 s each on 16 vCPUs (Intel Xeon).", "r²SCAN+rVV10 relaxation of a slab in our DFT code (84 atoms): 139 s on 16 vCPUs (Intel Xeon).", "r²SCAN+rVV10 single point of a slab in our DFT code (84 atoms): 115 s on 16 vCPUs (Intel Xeon)."]}